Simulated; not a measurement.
{"series": "Competing phases: a (hkl) superlattice of rock-salt SrO and BaO, with 2 and 2 planes of cations in turn, stress-free", "what_changes": "the layers' plane", "about": "These values are gathered from the members' own records, and the series may have further members that aren't given here. A pair of members is compared in the methods that have both. The methods disagree on it if two put it in opposite orders, each by more than any stated margin, and it's otherwise too close to tell if one is within that margin. Signs are counted likewise. A percentage is null where the mean size is within the margin. Agreement between methods doesn't show that they're right.", "quantities": [{"quantity": "its energy over the compounds into which it could split, in meV per formula unit", "methods_and_checks": ["DFT in VASP at 0 K, in small ordered cells, from structures that the learned potential PET-MAD proposed. Each functional has its own relaxations, but for HSE06, which is on the r²SCAN+rVV10 structures. For such cells it has no check against measurements."], "members": [{"member": "(001)", "r²SCAN+rVV10": 59.7, "PBEsol": 50.7, "LDA": 56.1, "HSE06": 54.5}, {"member": "(110)", "r²SCAN+rVV10": 44.4, "PBEsol": 39.0, "LDA": 41.6, "HSE06": 44.4}, {"member": "(111)", "r²SCAN+rVV10": 45.3, "PBEsol": 41.0, "LDA": 43.0, "HSE06": 46.2}], "agreement": {"margin": 1.5, "all methods": {"on_each_member's_sign": {"agree": 3, "disagree": 0}, "on_each_pair's_order": {"agree": 2, "disagree": 0, "too_close_to_tell": 1}}, "PBEsol against r²SCAN+rVV10": {"on_each_member's_sign": {"agree": 3, "disagree": 0}, "on_each_pair's_order": {"agree": 2, "disagree": 0, "too_close_to_tell": 1}, "mean_difference": -6.23, "mean_absolute_difference_as_percent_of_the_mean_size": 12.5, "mean_absolute_difference_in_changes_between_members_as_percent_of_their_mean_size": 30.7}, "LDA against r²SCAN+rVV10": {"on_each_member's_sign": {"agree": 3, "disagree": 0}, "on_each_pair's_order": {"agree": 2, "disagree": 0, "too_close_to_tell": 1}, "mean_difference": -2.9, "mean_absolute_difference_as_percent_of_the_mean_size": 5.8, "mean_absolute_difference_in_changes_between_members_as_percent_of_their_mean_size": 8.5}, "HSE06 against r²SCAN+rVV10": {"on_each_member's_sign": {"agree": 3, "disagree": 0}, "on_each_pair's_order": {"agree": 2, "disagree": 0, "too_close_to_tell": 1}, "mean_difference": -1.43, "mean_absolute_difference_as_percent_of_the_mean_size": 4.1, "mean_absolute_difference_in_changes_between_members_as_percent_of_their_mean_size": 39.9}}}]}